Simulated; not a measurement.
{"reaction": "AlH(CH3)2 + SiH2I2 → Al(CH3)2I + SiH3I", "what": "Exchange of ligands in the gas: H on Al changes places with I on the Si of SiH2I2.", "about": "One reaction of two uncharged molecules in the gas. The first is a precursor for atomic layer or chemical vapour deposition, a fragment of one or the product of its earlier exchanges, and the other a co-reactant, etchant, by-product or radical that it may meet. Such reactions run where doses overlap, and are only analogues of those on a surface. The reaction was listed by rule, so the same pair may react faster in another way, and its molecules may never have been made. Each is taken as a monomer, though some, such as BH3 and many of Al's, dimerise. Formulas show which atoms are joined, and no multiple bonds.", "method": {"program": "PySCF 2.15.1, in Gaussian basis sets with density fitting. Elements beyond Kr have scalar-relativistic core potentials, and lighter ones no relativity.", "search": "The learned potential OrbMol-v2 searched each molecule's shapes, conformers and spins. It sought the path from random guesses with the bonds half made, and by drawing the free molecules together, and followed each saddle down on both sides. Isomers of one complex are taken to interconvert freely.", "structures": "The lowest few forms of each molecule and the lowest path's saddles were relaxed in ωB97X-D3(BJ), in def2-TZVP with def2-SVP on C and H. So were that path's intermediates, and the reactants' complex and the deepest one where the potential binds them by over 34 kJ/mol, in one whole spin. That functional also gave the harmonic vibrations (by finite differences), the dipoles, the Mayer bond orders and the Hirshfeld charges, whose free atoms are spherical, spin-restricted Hartree–Fock ones.", "energies": "Single points on those structures in def2-TZVPD, with no counterpoise correction. ωB97M-V is the main method, and each molecule has the spin that is lowest in it. Open shells are unrestricted, and so is a singlet saddle, pair's complex or molecule with a partly filled d shell, where ωB97X-D3(BJ) finds that lower. Those states were tested for stability only in that functional, from which the others start. The d⁰ molecules of Cr, Ru and Os were tested too, unless a doubt says otherwise, but are taken as open shells only where all four functionals prefer that by 8 kJ/mol or more, since exact exchange favours it. Other singlet molecules are restricted and untested. r²SCAN has no exact exchange, and usually puts barriers too low. Spin–orbit coupling is left out, but for the levels of free O, OH and halogen atoms, which are from separate first-order PBE0 runs in our DFT code.", "CCSD(T)": "On restricted Hartree–Fock orbitals with a frozen core, in def2-TZVPP, plus MP2's change on going to def2-QZVPP. It isn't extrapolated to a complete basis. Transition metals' outer s and p shells, and the d shells of Ga to Br and In to I, are correlated in these valence bases with no counterpoise correction, which overbinds their saddles and complexes (by up to 26 kJ/mol, or 39%, in a few tests in MP2).", "thermal_terms": "Ideal gases at 1 bar, of rigid rotors with unscaled harmonic vibrations, each in one conformer. The entropy of modes under about 100 cm⁻¹ is damped by Grimme's formula. All the methods share these terms.", "rates": "Transition-state theory from the free reactants over each saddle, with Eckart's tunnelling. That is in series with their meeting, as hard spheres 5 Å across, and with the products' parting, by detailed balance with such a meeting (or for a single product, with its falling apart at kT/h). They're forward rates, in the limit of high pressure, with any complex in a steady state. An error of 10 kJ/mol changes one eightfold at 300 °C. The shared entropies' error can be tenfold too, and isn't in the spread."}, "known_errors": ["Against measurements on small molecules, ωB97M-V missed three of our five marks. Its reaction enthalpies are off by 7 kJ/mol on average (8%) in 27 cases with no transition metal, which passed, and by 20 (24%) in 14 with one, which missed. Its 16 rates of abstraction are off threefold on average, which passed. Its 12 other rates are off twentyfold, and their changes between like cases by 106%, which missed. The worst are its only two of transition metals: Ti(NMe2)4 with NH3 is ten million times too slow, for no known reason, and Fe(CO)4 with H2, which changes spin, 20,000 times too fast. Its 20 activation energies are off by 7 kJ/mol (42%), which missed. In that order CCSD(T), which lacks that Ti case, is off by 6%, 16%, elevenfold, eightfold and 21%. Four more cases have no calculated rate. Nearly all the rates are of silanes and germanes, and none is of Mo, W, Ru, Rh or Ir, nor of an exchange between centres, a silylation, an addition to an oxo or a transfer of O.", "In 47 random cases with a rate, most of them small, a separate search from other random starts gave one over ten times higher in 1 (2%), by 300,000 times, and over ten times lower in 2.", "DFT refines only the potential's lowest saddle for a stage, unless that fails. "], "molecules": {"AlH(CH3)2": {"spin": "singlet", "reacting_bonds": ["Al–H 1.59 Å, order 0.94"], "charges_e": ["Al +0.55"], "dipole_D": 0.75, "symmetry_number": 2}, "SiH2I2": {"spin": "singlet", "reacting_bonds": ["Si–I 2.41 Å, order 1.18"], "charges_e": ["Si +0.24"], "dipole_D": 0.84, "symmetry_number": 2}, "Al(CH3)2I": {"spin": "singlet", "reacting_bonds": ["Al–I 2.47 Å, order 1.13"], "charges_e": ["Al +0.53"], "dipole_D": 2.25, "symmetry_number": 2}, "SiH3I": {"spin": "singlet", "reacting_bonds": ["Si–H 1.48 Å, order 0.95"], "charges_e": ["Si +0.28"], "dipole_D": 1.18, "symmetry_number": 3}}, "reaction_enthalpy_at_298_K_kJ_mol": {"ωB97M-V": -84.1, "PW6B95-D3(BJ)": -82.5, "PBE0-D3(BJ)": -82.9, "r²SCAN-D4": -85.4, "CCSD(T)": -86.0, "range": "3.5 kJ/mol, 4% of their mean size", "signs": "agree"}, "of_which_zero_point_kJ_mol": 4.0, "reaction_entropy_at_298_K_J_mol_K": -3.6, "ωB97M-V_reaction_free_energy_at_1_bar_kJ_mol": {"100 °C": -82.9, "200 °C": -82.6, "300 °C": -82.2, "400 °C": -81.9}, "paths": [{"whole_spin": "singlet", "tries": 128, "path": "The lowest found. A lower one may exist.", "stages": [{"saddle_between": "the reactants' complex and the products' complex, by descents in DFT", "imaginary_mode_cm-1": "203i", "enthalpy_over_the_free_reactants_at_298_K_kJ_mol": {"ωB97M-V": -0.9, "PW6B95-D3(BJ)": -15.6, "PBE0-D3(BJ)": -18.3, "r²SCAN-D4": -15.3, "CCSD(T)": -3.4, "range": "17.4 kJ/mol, 163% of their mean size", "signs": "too near zero to tell"}, "of_which_zero_point_kJ_mol": 9.0, "entropy_at_298_K_J_mol_K": -175.6, "parting": ["Al–H 1.72 Å, order 0.37", "Si–I 2.73 Å, order 0.64"], "forming": ["Al–I 2.60 Å, order 0.67", "Si–H 1.62 Å, order 0.54"], "other_bonds_between_the_two": ["Al–Si 2.96 Å, order 0.18"], "charge_on_the_first_reactants_atoms_e": 0.01, "structure_Å": "Al 0.00 0.00 0.00; C -0.87 1.37 1.07; H -0.90 1.07 2.13; H -0.33 2.33 1.02; H -1.91 1.54 0.75; C 1.86 -0.57 -0.01; H 2.06 -1.29 -0.81; H 2.11 -1.06 0.95; H 2.55 0.28 -0.13; H -0.44 0.36 -1.62; I -1.57 -2.04 -0.36; Si -1.01 -0.73 -2.69; H -1.34 0.48 -3.48; H 0.30 -1.33 -3.00; I -2.70 -2.17 -3.82"}], "lowest_complexes_found": [{"what": "the products' complex", "enthalpy_over_the_free_reactants_at_298_K_kJ_mol": {"ωB97M-V": -117.9, "PW6B95-D3(BJ)": -120.5, "PBE0-D3(BJ)": -120.4, "r²SCAN-D4": -114.5, "range": "6.0 kJ/mol, 5% of their mean size", "signs": "agree"}, "entropy_at_298_K_J_mol_K": -158.8, "parting": ["Al–H 3.60 Å, order 0.00", "Si–I 3.75 Å, order 0.05"], "forming": ["Al–I 2.51 Å, order 0.99", "Si–H 1.47 Å, order 0.95"], "other_bonds_between_the_two": ["Al–I 2.84 Å, order 0.36"], "charge_on_the_first_reactants_atoms_e": -0.06}, {"what": "the reactants' complex", "enthalpy_over_the_free_reactants_at_298_K_kJ_mol": {"ωB97M-V": -30.3, "PW6B95-D3(BJ)": -35.1, "PBE0-D3(BJ)": -36.6, "r²SCAN-D4": -30.7, "range": "6.3 kJ/mol, 19% of their mean size", "signs": "agree"}, "entropy_at_298_K_J_mol_K": -159.5, "parting": ["Al–H 1.61 Å, order 0.83", "Si–I 2.45 Å, order 1.03"], "forming": ["Al–I 2.84 Å, order 0.32", "Si–H 2.57 Å, order 0.10"], "charge_on_the_first_reactants_atoms_e": -0.18}]}], "rates": {"°C": [100, 200, 300, 400], "log10_rate_constant_cm3_per_molecule_and_s": {"ωB97M-V": [-15.5, -15.4, -15.2, -15.1], "PW6B95-D3(BJ)": [-13.4, -13.7, -13.9, -14.0], "PBE0-D3(BJ)": [-13.1, -13.4, -13.7, -13.8], "r²SCAN-D4": [-13.5, -13.8, -13.9, -14.0], "CCSD(T)": [-15.1, -15.1, -15.0, -14.9], "range": [2.4, 2.0, 1.5, 1.3]}, "ωB97M-V_log10_chance_per_collision": [-6.0, -5.9, -5.8, -5.8], "ωB97M-V_limited_at_300_°C_by": "a saddle", "ωB97M-V_tunnelling_factor_at_the_highest_saddle": [0.99, 0.99, 0.99, 0.99]}, "doubts": ["Some of these results are doubtful; see the notes after them."], "notes_on_the_results": {"doubts": ["Its highest saddle lies below the free reactants in electronic energy, where transition-state theory overstates the rate. No barrier was sought on the way into the complex before it."]}, "run_times": ["search over shapes, conformers and spins, with the learned potential OrbMol-v2, 4 runs (5 to 10 atoms): 13 to 20 s each on 4 vCPUs (AMD EPYC).", "ωB97X-D3(BJ) relaxations and vibrations, and single points in four functionals, in PySCF, 4 runs (5 to 10 atoms): 50 to 277 s each on 4 vCPUs (AMD EPYC).", "search for a reaction's path, with the learned potential OrbMol-v2, 2 runs (15 atoms): 271 to 311 s each on 16 vCPUs (AMD EPYC).", "ωB97X-D3(BJ) saddle search and vibrations, and single points in four functionals, in PySCF (15 atoms): 1,561 s on 8 vCPUs (Intel Xeon).", "ωB97X-D3(BJ) relaxation of a complex, its vibrations, and single points in four functionals, in PySCF, 2 runs (15 atoms): 700 to 897 s each on 8 vCPUs (AMD EPYC).", "CCSD(T) in a triple-zeta basis, and MP2 in that and a quadruple-zeta one, in PySCF (15 atoms): 3,121 s on 32 vCPUs (AMD EPYC).", "CCSD(T) in a triple-zeta basis, and MP2 in that and a quadruple-zeta one, in PySCF, 2 runs (5 to 10 atoms): 39 to 158 s each on 4 vCPUs (AMD EPYC).", "CCSD(T) in a triple-zeta basis, and MP2 in that and a quadruple-zeta one, in PySCF, 2 runs (5 to 10 atoms): 122 to 258 s each on 8 vCPUs (AMD EPYC)."]}